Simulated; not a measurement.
{"material": "Pmmn Ag₃Sn(100) on R-3m Bi₂Te₃(0001)", "family": "metals on semiconductors and insulators", "design": {"substrate": "Bi2Te3", "film": "Ag3Sn", "fit": 1}, "method": "One abrupt interface between two stoichiometric slabs in vacuum, at 0 K, with the film strained to the substrate. Indices are on the axes of each space group's standard setting. Each crystal was relaxed beforehand in r²SCAN+rVV10 in VASP. The learned potential PET-MAD ranked its faces and endings, and with D3 chose the arrangement, and but for magnetic metals and some other magnets set the film's thinning and inner displacements and each slab's far face, which DFT holds as they are. r²SCAN+rVV10 in our DFT code (PAW, 480 eV, dipole correction) relaxed up to 6 Å on each side of the interface, and the same atoms of each slab alone, for up to three pairs of endings. The values are those of the pair with the highest work of separation less the cost of its two cuts, which is the potential's less what the bare slabs gain in DFT. Band edges are those of the unstrained bulk crystals in HSE06, plus any spin–orbit shift, lined up by the atoms' potentials in each slab's middle, and followed to the interface along any field there. The spin–orbit shifts of Bi₂Te₃ are HSE06's own, on that build. They're how far the whole zone's edges move, against the mean potential, when the coupling is turned on.", "check_against_measurements": {"summary": "The barriers were compared with published measurements on 249 pairs, whatever face was measured and with a pair's two barriers related by its measured gap, and were 0.45 eV off for electrons and 0.53 for holes (root mean square), with the largest misses on wide gaps. Their differences between two substrates under one metal beat predicting none, though for electrons only narrowly without the gaps of over 5 eV, but those between two metals on one substrate didn't: they were 0.44 eV off against 0.38, though 70% of those measured at 0.2 eV or more had the right sign. The works were compared with those of 62 pairs, mostly from liquid drops on ceramics or glass and then raised by 28% (the median by which the solid metals' calculated surface energies exceed their liquids' measured surface tensions), and were 0.76 J/m² too high on average, most of all on nitrides, SiC and diamond, and their differences were worse than predicting none (1.04 against 0.54 J/m²). The dipole is unchecked. Where two metals' barriers were calculated to differ by 0.65 eV or more, the measured difference was typically a third of that, so a ranking of metals is the calculation's, and may not hold in real contacts. The 25 electron barriers that were calculated at 0.6 eV or less, with 1.5 eV or more for holes, were 0.5 eV too low on average. About a fifth of the library was added after this comparison: most of its magnets, ordered alloys and semimetals, every crystal of over 24 atoms, and those with Pr, Nd or a noble gas. Eleven electron barriers with those metals, seven of them Cr's, were then 0.77 eV off, or 0.43 without Cr on BN, which was 2.2 eV too low. Three more were stopped unfinished.", "properties": {"electron barrier": {"bar": "missed, with an error in a change of substrate of 0.63 eV, against a bar of 0.40 and 1.31 for predicting no change", "least_change_taken_as_resolved": "0.65 eV"}, "hole barrier": {"bar": "missed, with an error in a change of substrate of 0.80 eV, against a bar of 0.40 and 1.71 for predicting no change", "least_change_taken_as_resolved": "0.8 eV"}}, "failed": {"a barrier's change between two metals on one substrate": "an error of 0.44 eV, against a bar of 0.40 and 0.38 for predicting no change", "work of separation": "an error in a change of 1.04 J/m², against a bar of 0.45 and 0.54 for predicting no change"}}, "known_limit": "Against measurements of liquid metals on crystals with a gap, this method's works of separation did worse than predicting no change. They are those of ideal, clean faces, and can be many times the measured ones, above all on diamond, SiC and nitrides. Our DFT code often warns that a k-mesh, which is shifted off Γ, lacks the crystal's symmetry. For 107 bulk crystals with that warning, the HSE06 gaps were within 0.1 eV of VASP's. Its effect on the slabs is untested.", "warnings": ["Nothing tests how far the two crystals would react in time, or whether this interface could be grown. Other faces, endings or oxygen contents can give very different values."], "caution": "Some of these results are doubtful; see the notes after them.", "substrate": {"formula": "Bi2Te3", "space_group": "R-3m", "lattice_lengths_A": [4.393, 4.393, 31.582], "face": "(0001)", "cells_in_the_ending": 1, "outer_planes_before_relaxing": "Te, Bi at 1.7 Å", "on_the_relaxed_bare_face": "each element's outermost atom lies at a depth of 0.0 Å for Te and 1.7 Å for Bi", "hse06_gap_eV": 0.08, "r2scan_rvv10_gap_without_spin_orbit_coupling_eV": 0.72, "spin_orbit_coupling_included": true, "bare_ionisation_energy_eV": 5.3, "bare_electron_affinity_eV": 5.21}, "film": {"formula": "Ag3Sn", "space_group": "Pmmn", "lattice_lengths_A": [4.764, 6.022, 5.165], "face": "(100)", "cells_in_the_ending": 1, "outer_planes_before_relaxing": "Ag₃Sn, Ag₃Sn at 2.4 Å", "on_the_relaxed_bare_face": "each element's outermost atom lies at a depth of 0.0 Å for Sn and 0.1 Å for Ag", "note": "The lattice lengths are the unstrained crystal's, and the bare levels the strained film's.", "bare_work_function_eV": 4.54}, "fit": "4 cells of Ag₃Sn(100) on 7 of Bi₂Te₃(0001), with [010] along [41-50], in 117.0 Å² and 185 atoms; the film is strained by −2.6% and −3.5% in the plane and +4.0% along its normal", "values": {"electron_barrier_eV": null, "hole_barrier_eV": null, "work_of_separation_J_per_m2": 0.48, "shortest_distance_across_A": 2.92, "interface_dipole_eV": null}, "standard_errors": {"electron_barrier_eV": null, "hole_barrier_eV": null, "interface_dipole_eV": null}, "definitions": {"electron_barrier_eV": "The substrate's conduction edge less the Fermi level.", "hole_barrier_eV": "The Fermi level less the substrate's valence edge.", "work_of_separation_J_per_m2": "The energy to part the interface into two relaxed slabs, with the film still strained.", "shortest_distance_across_A": "The shortest distance between an atom of the substrate and one of the film.", "interface_dipole_eV": "How far joining raises the film's levels against the substrate's, from where a common vacuum level puts them.", "standard_errors": "Rough allowances for tied endings, a field in a slab, charge in r²SCAN's bands or a semimetal's gap on the k-mesh. They aren't statistical, and leave out the method's own error."}, "search": ["the learned potential PET-MAD, with D3's dispersion, relaxed 32 placings, and has a work of separation of 0.61 J/m² for this one", "Bi₂Te₃ ends, before relaxing and in one cell of its face, in Te, Bi at 1.7 Å", "Ag₃Sn ends, before relaxing and in one cell of its face, in Ag₃Sn, Ag₃Sn at 2.4 Å"], "other_endings": [], "bonding": "shortest distance across 2.92 Å (Ag–Te, the film's atom first); contacts within 1.17 times their covalent radii and 0.7 Å of both atoms' shortest: Ag–Te 7.7 per nm² at 2.92–3.28 Å", "structure": {"cell_A": [[-2.197, 11.414, 0.0], [-8.786, -7.609, 0.0], [0.0, 0.0, 56.0]], "symbols": "Te Bi Te Bi Te Te Bi Te Bi Te Te Bi Te Bi Te Te Bi Te Bi Te Te Bi Te Bi Te Te Bi Te Bi Te Te Bi Te Bi Te Te Bi Te Bi Te Te Bi Te Bi Te Te Bi Te Bi Te Te Bi Te Bi Te Te Bi Te Bi Te Te Bi Te Bi Te Te Bi Te Bi Te Te Bi Te Bi Te Te Bi Te Bi Te Te Bi Te Bi Te Te Bi Te Bi Te Te Bi Te Bi Te Te Bi Te Bi Te Te Bi Te Bi Te Ag Ag Ag Sn Ag Ag Ag Sn Ag Ag Ag Sn Ag Ag Ag Sn Ag Ag Ag Sn Ag Ag Ag Sn Ag Ag Ag Sn Ag Ag Ag Sn Ag Ag Ag Sn Ag Ag Ag Sn Ag Ag Ag Sn Ag Ag Ag Sn Ag Ag Ag Sn Ag Ag Ag Sn Ag Ag Ag Sn Ag Ag Ag Sn Ag Ag Ag Sn Ag Ag Ag Sn Ag Ag Ag Sn Ag Ag Ag Sn", "substrate_atoms": 105, "positions_from_the_learned_potential_A": [[-6.58, -3.8, 7.2], [-4.39, -2.53, 8.9], [-6.59, -1.26, 10.97], [-6.59, -3.8, 13.0], [-4.39, -2.54, 14.72], [-6.59, -1.27, 17.74], [-4.39, -0.0, 19.45], [-4.39, -2.54, 21.49], [-6.59, -1.27, 23.53], [-4.39, -0.0, 25.25], [-4.39, -2.54, 28.26], [-6.59, -1.27, 29.98], [-6.6, -3.82, 32.11], [-4.41, -2.53, 34.06], [-6.6, -1.28, 35.83], [-8.78, 0.0, 7.2], [-6.58, 1.27, 8.9], [-8.78, 2.54, 10.97], [-8.79, 0.0, 13.0], [-6.59, 1.27, 14.72], [-8.79, 2.54, 17.74], [-6.59, 3.8, 19.45], [-6.59, 1.27, 21.49], [-8.79, 2.54, 23.53], [-6.59, 3.8, 25.25], [-6.59, 1.27, 28.26], [-8.79, 2.54, 29.98], [-8.77, -0.01, 32.02], [-6.6, 1.24, 34.03], [-8.72, 2.49, 35.85], [-4.39, 0.0, 7.2], [-2.19, 1.27, 8.9], [-4.39, 2.54, 10.97], [-4.39, 0.0, 13.0], [-2.2, 1.27, 14.72], [-4.39, 2.54, 17.74], [-2.2, 3.8, 19.45], [-2.2, 1.27, 21.49], [-4.39, 2.54, 23.53], [-2.2, 3.8, 25.25], [-2.2, 1.27, 28.26], [-4.39, 2.54, 29.98], [-4.38, -0.01, 32.05], [-2.2, 1.25, 34.04], [-4.39, 2.51, 35.75], [-6.58, 3.81, 7.2], [-4.39, 5.08, 8.9], [-6.59, 6.34, 10.97], [-6.59, 3.8, 13.0], [-4.39, 5.07, 14.72], [-6.59, 6.34, 17.74], [-4.39, 7.61, 19.45], [-4.39, 5.07, 21.49], [-6.59, 6.34, 23.53], [-4.39, 7.61, 25.25], [-4.39, 5.07, 28.26], [-6.59, 6.34, 29.98], [-6.61, 3.79, 32.07], [-4.44, 5.09, 34.05], [-6.65, 6.39, 35.86], [-10.98, 3.81, 7.2], [-8.78, 5.08, 8.9], [-8.78, -5.07, 10.97], [-8.79, -7.61, 13.0], [-8.79, 5.07, 14.72], [-8.79, -5.07, 17.74], [-6.59, -3.8, 19.45], [-8.79, 5.07, 21.49], [-8.79, -5.07, 23.53], [-6.59, -3.8, 25.25], [-8.79, 5.07, 28.26], [-8.79, -5.07, 29.98], [-10.97, 3.81, 32.05], [-8.8, 5.07, 34.07], [-8.82, -5.05, 35.79], [-2.19, 3.81, 7.2], [-8.78, -2.53, 8.9], [-2.19, 6.34, 10.97], [-2.2, 3.8, 13.0], [-8.79, -2.54, 14.72], [-2.2, 6.34, 17.74], [-8.79, -0.0, 19.45], [-8.79, -2.54, 21.49], [-2.2, 6.34, 23.53], [-8.79, -0.0, 25.25], [-8.79, -2.54, 28.26], [-2.2, 6.34, 29.98], [-2.23, 3.82, 32.1], [-8.8, -2.52, 34.05], [-2.26, 6.36, 35.78], [-4.39, 7.61, 7.2], [-2.19, 8.88, 8.9], [-2.19, -1.26, 10.97], [-4.39, 7.61, 13.0], [-2.2, 8.88, 14.72], [-2.2, -1.27, 17.74], [-0.0, -0.0, 19.45], [-2.2, 8.88, 21.49], [-2.2, -1.27, 23.53], [-0.0, -0.0, 25.25], [-2.2, 8.88, 28.26], [-2.2, -1.27, 29.98], [-4.39, 7.62, 32.08], [-2.18, 8.87, 34.02], [-2.13, -1.3, 35.78], [-4.5, 2.09, 48.6], [-2.33, 4.0, 48.56], [-1.78, 1.14, 48.56], [-3.96, -0.76, 48.8], [-0.68, -0.13, 46.13], [-4.0, 3.71, 46.13], [-3.44, 0.79, 46.13], [-1.26, 2.72, 46.09], [-4.51, 2.1, 43.63], [-2.35, 3.98, 43.63], [-1.8, 1.14, 43.63], [-3.98, -0.76, 43.63], [-0.71, -0.14, 41.19], [-3.99, 3.67, 41.19], [-3.44, 0.81, 41.19], [-1.24, 2.72, 41.14], [-4.52, 2.06, 38.62], [-2.36, 3.98, 38.71], [-1.81, 1.13, 38.71], [-4.0, -0.77, 38.69], [-5.6, 7.8, 48.6], [-3.43, 9.7, 48.56], [-2.88, 6.84, 48.56], [-5.06, 4.95, 48.8], [-1.78, 5.58, 46.13], [-2.9, -2.0, 46.13], [-4.54, 6.5, 46.13], [-2.36, 8.43, 46.09], [-5.6, 7.8, 43.63], [-3.45, 9.69, 43.63], [-2.89, 6.85, 43.63], [-5.08, 4.94, 43.63], [-1.82, 5.58, 41.18], [-2.89, -2.02, 41.16], [-4.54, 6.52, 41.17], [-2.35, 8.43, 41.09], [-5.63, 7.81, 38.61], [-3.43, 9.69, 38.62], [-2.93, 6.85, 38.63], [-5.08, 4.92, 38.71], [-8.35, -4.56, 48.6], [-6.17, -2.66, 48.56], [-7.82, 5.89, 48.56], [-10.0, 4.0, 48.8], [-6.72, 4.63, 46.13], [-7.84, -2.95, 46.13], [-7.28, -5.86, 46.13], [-5.1, -3.94, 46.09], [-8.35, -4.56, 43.63], [-6.19, -2.68, 43.63], [-7.84, 5.9, 43.63], [-10.02, 3.99, 43.63], [-6.76, 4.63, 41.17], [-7.83, -2.97, 41.17], [-7.28, -5.84, 41.17], [-5.09, -3.93, 41.11], [-8.38, -4.54, 38.63], [-6.19, -2.69, 38.65], [-7.87, 5.88, 38.63], [-10.04, 4.0, 38.69], [-9.45, 1.14, 48.6], [-7.27, 3.05, 48.56], [-6.72, 0.19, 48.56], [-8.9, -1.71, 48.8], [-5.62, -1.08, 46.13], [-8.94, 2.76, 46.13], [-8.38, -0.16, 46.13], [-6.2, 1.77, 46.09], [-9.45, 1.14, 43.63], [-7.29, 3.03, 43.63], [-6.74, 0.19, 43.63], [-8.92, -1.72, 43.63], [-5.66, -1.09, 41.18], [-8.94, 2.73, 41.16], [-8.38, -0.14, 41.17], [-6.2, 1.77, 41.1], [-9.46, 1.12, 38.6], [-7.28, 3.04, 38.65], [-6.75, 0.19, 38.65], [-8.94, -1.72, 38.7]], "relaxed_positions_A": [[-6.58, -3.8, 7.2], [-4.39, -2.53, 8.9], [-6.59, -1.26, 10.97], [-6.59, -3.8, 13.0], [-4.39, -2.54, 14.72], [-6.59, -1.27, 17.74], [-4.39, 0.0, 19.45], [-4.39, -2.54, 21.49], [-6.59, -1.27, 23.53], [-4.39, 0.0, 25.25], [-4.39, -2.54, 28.26], [-6.59, -1.27, 29.98], [-6.59, -3.81, 32.05], [-4.39, -2.54, 34.06], [-6.58, -1.27, 35.81], [-8.78, 0.0, 7.2], [-6.58, 1.27, 8.9], [-8.78, 2.54, 10.97], [-8.79, 0.0, 13.0], [-6.59, 1.27, 14.72], [-8.79, 2.54, 17.74], [-6.59, 3.8, 19.45], [-6.59, 1.27, 21.49], [-8.79, 2.54, 23.53], [-6.59, 3.8, 25.25], [-6.59, 1.27, 28.26], [-8.79, 2.54, 29.98], [-8.77, -0.01, 32.01], [-6.58, 1.25, 34.02], [-8.72, 2.49, 35.83], [-4.39, 0.0, 7.2], [-2.19, 1.27, 8.9], [-4.39, 2.54, 10.97], [-4.39, 0.0, 13.0], [-2.2, 1.27, 14.72], [-4.39, 2.54, 17.74], [-2.2, 3.8, 19.45], [-2.2, 1.27, 21.49], [-4.39, 2.54, 23.53], [-2.2, 3.8, 25.25], [-2.2, 1.27, 28.26], [-4.39, 2.54, 29.98], [-4.38, -0.01, 32.02], [-2.19, 1.25, 34.02], [-4.37, 2.5, 35.76], [-6.58, 3.81, 7.2], [-4.39, 5.08, 8.9], [-6.59, 6.34, 10.97], [-6.59, 3.8, 13.0], [-4.39, 5.07, 14.72], [-6.59, 6.34, 17.74], [-4.39, 7.61, 19.45], [-4.39, 5.07, 21.49], [-6.59, 6.34, 23.53], [-4.39, 7.61, 25.25], [-4.39, 5.07, 28.26], [-6.59, 6.34, 29.98], [-6.6, 3.8, 32.02], [-4.42, 5.08, 34.06], [-6.64, 6.37, 35.85], [-10.98, 3.81, 7.2], [-8.78, 5.08, 8.9], [-8.78, -5.07, 10.97], [-8.79, -7.61, 13.0], [-8.79, 5.07, 14.72], [-8.79, -5.07, 17.74], [-6.59, -3.8, 19.45], [-8.79, 5.07, 21.49], [-8.79, -5.07, 23.53], [-6.59, -3.8, 25.25], [-8.79, 5.07, 28.26], [-8.79, -5.07, 29.98], [-10.97, 3.81, 32.01], [-8.79, 5.06, 34.07], [-8.8, -5.06, 35.79], [-2.19, 3.81, 7.2], [-8.78, -2.53, 8.9], [-2.19, 6.34, 10.97], [-2.2, 3.8, 13.0], [-8.79, -2.54, 14.72], [-2.2, 6.34, 17.74], [-8.79, 0.0, 19.45], [-8.79, -2.54, 21.49], [-2.2, 6.34, 23.53], [-8.79, 0.0, 25.25], [-8.79, -2.54, 28.26], [-2.2, 6.34, 29.98], [-2.21, 3.82, 32.04], [-8.78, -2.53, 34.05], [-2.24, 6.36, 35.78], [-4.39, 7.61, 7.2], [-2.19, 8.88, 8.9], [-2.19, -1.26, 10.97], [-4.39, 7.61, 13.0], [-2.2, 8.88, 14.72], [-2.2, -1.27, 17.74], [0.0, 0.0, 19.45], [-2.2, 8.88, 21.49], [-2.2, -1.27, 23.53], [0.0, 0.0, 25.25], [-2.2, 8.88, 28.26], [-2.2, -1.27, 29.98], [-4.38, 7.61, 32.04], [-2.18, 8.87, 34.02], [-2.14, -1.29, 35.78], [-4.54, 2.1, 48.65], [-2.36, 4.01, 48.61], [-1.81, 1.15, 48.61], [-3.99, -0.75, 48.86], [-0.71, -0.12, 46.18], [-4.03, 3.72, 46.18], [-3.47, 0.8, 46.18], [-1.29, 2.73, 46.15], [-4.54, 2.11, 43.68], [-2.38, 3.99, 43.68], [-1.83, 1.15, 43.68], [-4.01, -0.76, 43.68], [-0.71, -0.13, 41.25], [-3.99, 3.68, 41.23], [-3.44, 0.82, 41.23], [-1.24, 2.74, 41.21], [-4.53, 2.07, 38.64], [-2.37, 3.98, 38.78], [-1.84, 1.14, 38.8], [-4.04, -0.76, 38.77], [-5.63, 7.81, 48.65], [-3.46, 9.71, 48.61], [-2.91, 6.85, 48.61], [-5.09, 4.96, 48.86], [-1.81, 5.59, 46.18], [-2.93, -1.99, 46.18], [-4.57, 6.51, 46.18], [-2.39, 8.44, 46.15], [-5.64, 7.81, 43.68], [-3.48, 9.7, 43.68], [-2.92, 6.86, 43.68], [-5.11, 4.95, 43.68], [-1.81, 5.59, 41.23], [-2.88, -2.0, 41.2], [-4.52, 6.53, 41.2], [-2.35, 8.45, 41.15], [-5.64, 7.81, 38.67], [-3.45, 9.69, 38.68], [-2.95, 6.85, 38.68], [-5.1, 4.92, 38.77], [-8.38, -4.56, 48.65], [-6.2, -2.65, 48.61], [-7.85, 5.9, 48.61], [-10.03, 4.01, 48.86], [-6.75, 4.64, 46.18], [-7.87, -2.94, 46.18], [-7.31, -5.86, 46.18], [-5.14, -3.93, 46.15], [-8.38, -4.55, 43.68], [-6.22, -2.67, 43.68], [-7.87, 5.9, 43.68], [-10.05, 4.0, 43.68], [-6.75, 4.64, 41.22], [-7.83, -2.96, 41.21], [-7.27, -5.83, 41.2], [-5.09, -3.92, 41.2], [-8.39, -4.55, 38.66], [-6.21, -2.69, 38.72], [-7.88, 5.89, 38.71], [-10.08, 3.99, 38.77], [-9.48, 1.15, 48.65], [-7.3, 3.05, 48.61], [-6.75, 0.19, 48.61], [-8.93, -1.7, 48.86], [-5.66, -1.07, 46.18], [-8.97, 2.77, 46.18], [-8.41, -0.15, 46.18], [-6.23, 1.78, 46.15], [-9.48, 1.15, 43.68], [-7.32, 3.04, 43.68], [-6.77, 0.2, 43.68], [-8.95, -1.71, 43.68], [-5.66, -1.08, 41.23], [-8.93, 2.74, 41.19], [-8.37, -0.13, 41.22], [-6.2, 1.79, 41.16], [-9.47, 1.13, 38.63], [-7.3, 3.05, 38.69], [-6.79, 0.2, 38.73], [-8.97, -1.72, 38.77]], "largest_force_eV_per_A": 0.012}, "notes_on_the_results": {"warnings": ["Spin–orbit coupling may close or invert Bi₂Te₃'s gap, so its edges may be out by a few tenths of an eV.", "The Fermi level has reached r²SCAN's own conduction band, whose carriers hold it back, so the barriers are less sure. The edges are read just behind the relaxed atoms.", "The comparison with measurements had no search of the whole zone, and took every spin–orbit shift from r²SCAN, so it doesn't test how the edges of Bi₂Te₃ are found here."], "why_null": "Values of electron_barrier_eV, hole_barrier_eV and interface_dipole_eV that aren't known to be sound are left out."}, "run_times": ["structure search with the learned potential PET-MAD and D3 (185 atoms): 150 s on 16 vCPUs (AMD EPYC).", "r²SCAN+rVV10 potentials and edges of a bulk crystal in our DFT code (5 atoms): 7 s on 16 vCPUs (AMD EPYC).", "HSE06 band edges of a bulk crystal in our DFT code (5 atoms): 10 s on 16 vCPUs (AMD EPYC).", "r²SCAN+rVV10 relaxation of a slab in our DFT code, 3 runs (80 to 185 atoms): 43 to 1,017 s each on 16 vCPUs (AMD EPYC, Intel Xeon).", "r²SCAN+rVV10 single point of a slab in our DFT code (185 atoms): 421 s on 60 vCPUs (AMD EPYC).", "r²SCAN+rVV10 single point of a slab in our DFT code, 2 runs (80 to 105 atoms): 176 to 181 s each on 16 vCPUs (AMD EPYC, Intel Xeon).", "HSE06 band edges of Bi₂Te₃, at listed points and over the zone, in our DFT code (5 atoms): 14 s on 16 vCPUs (AMD EPYC).", "HSE06 band edges of Bi₂Te₃ over the zone, without and with spin–orbit coupling, each started from r²SCAN, in our DFT code (5 atoms): 174 s on 16 vCPUs (Intel Xeon)."]}